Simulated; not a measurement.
{"formula": "Ca6EuO(PO4)4", "space_group": "R-3m", "property": "Bader charges", "method": {"name": "r²SCAN, with Bader's analysis of the density", "program": "our DFT code", "known_error": "In our tests on over 100 crystals, our DFT code's and VASP's mean charges of an element differed by 0.01 e in the median, and by about 0.3 e at most, in perchlorates, where our DFT code's match a calculation with all the electrons."}, "notes": ["Sites are numbered by element in the order of the structure's list, and are given only where an element's atoms differ by 0.05 e or more.", "A Bader charge is not an oxidation state: in a salt it's usually smaller, and in an alloy it also counts how the atoms share the space.", "Our own script averages the atoms' charges, and gives any maximum of the density on a bond between two like atoms of a non-metal or metalloid to those atoms.", "The remaining notes are on the crystal's structure and ground state.", "r²SCAN can make the volume of a compound of divalent Eu 5% too small.", "r²SCAN puts europium's filled 4f states too high, so the real gap may be much wider than r²SCAN's.", "r²SCAN can choose the wrong magnetic order, or give one to a crystal that really has none."], "caution": "The crystal's structure or ground state is in some doubt; see the notes after the results.", "values": {"mean_charges_e": {"Ca": 1.63, "Eu": 1.72, "P": 3.87, "O": -1.59}, "charges_of_unlike_sites_e": {"O1": -1.51, "O2": -1.6, "O3": -1.59, "O4": -1.58, "O5": -1.59}, "mean_basin_volumes_Å3": {"Ca": 11.5, "Eu": 20.4, "P": 2.8, "O": 15.1}}, "structure": {"cell": {"a": 7.045, "c": 24.989}, "sites": [["Ca", "18h", 0.1556, 0.8444, 0.4358], ["Eu", "3a", 0, 0, 0], ["P", "6c", 0, 0, 0.1321], ["P", "6c", 0, 0, 0.3178], ["O", "3b", 0, 0, 0.5], ["O", "6c", 0, 0, 0.1941], ["O", "6c", 0, 0, 0.3799], ["O", "18h", 0.1186, 0.8814, 0.7039], ["O", "18h", 0.1191, 0.8809, 0.1131]], "relaxed_in": "r²SCAN", "starting_structure": "a guess, made by putting other elements into another crystal's structure, and relaxing or resizing it with learned potentials"}, "ground_state": {"method": "r²SCAN", "program": "our DFT code", "energy_above_hull_meV_per_atom": 5, "magnetic_order": "ferromagnetic", "kind_of_order_is_decided_in_this_method": false}, "notes_on_the_results": {"notes": ["The remaining notes are on the crystal's structure and ground state.", "The magnetic order is undecided, since the lowest states are too close to rank with confidence. The spins lie 7.0 Å or more apart and hardly couple, so they would be paramagnetic at all but the lowest temperatures.", "The gap depends on the order: in r²SCAN and on the same k-points, another state, with opposed spins and no net moment, has a gap that is 0.06 eV wider."]}, "run_times": {"this_property": ["Our DFT code, r²SCAN single point with Bader charges (28 atoms, 128 k-points, spin-polarised): 29 s on 16 vCPUs (AMD EPYC)."]}}